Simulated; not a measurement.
{"material": "P6/mmm TaB₂(10-11) on P6₃/mmc WSe₂(0001)", "family": "metals on semiconductors and insulators", "design": {"substrate": "WSe2", "film": "TaB2", "fit": 1}, "method": "One abrupt interface between two stoichiometric slabs in vacuum, at 0 K, with the film strained to the substrate. Indices are on the axes of each space group's standard setting. Each crystal was relaxed beforehand in r²SCAN+rVV10 in VASP. The learned potential PET-MAD ranked its faces and endings, and with D3 chose the arrangement, and but for magnetic metals and some other magnets set the film's thinning and inner displacements and each slab's far face, which DFT holds as they are. r²SCAN+rVV10 in our DFT code (PAW, 480 eV, dipole correction) relaxed up to 6 Å on each side of the interface, and the same atoms of each slab alone, for up to three pairs of endings. The values are those of the pair with the highest work of separation less the cost of its two cuts, which is the potential's less what the bare slabs gain in DFT. Band edges are those of the unstrained bulk crystals in HSE06, plus any spin–orbit shift from r²SCAN in VASP, lined up by the atoms' potentials in each slab's middle, and followed to the interface along any field there.", "check_against_measurements": {"summary": "The barriers were compared with published measurements on 249 pairs, whatever face was measured and with a pair's two barriers related by its measured gap, and were 0.45 eV off for electrons and 0.53 for holes (root mean square), with the largest misses on wide gaps. Their differences between two substrates under one metal beat predicting none, though for electrons only narrowly without the gaps of over 5 eV, but those between two metals on one substrate didn't: they were 0.44 eV off against 0.38, though 70% of those measured at 0.2 eV or more had the right sign. The works were compared with those of 62 pairs, mostly from liquid drops on ceramics or glass and then raised by 28% (the median by which the solid metals' calculated surface energies exceed their liquids' measured surface tensions), and were 0.76 J/m² too high on average, most of all on nitrides, SiC and diamond, and their differences were worse than predicting none (1.04 against 0.54 J/m²). The dipole is unchecked. Where two metals' barriers were calculated to differ by 0.65 eV or more, the measured difference was typically a third of that, so a ranking of metals is the calculation's, and may not hold in real contacts. The 25 electron barriers that were calculated at 0.6 eV or less, with 1.5 eV or more for holes, were 0.5 eV too low on average. About a fifth of the library was added after this comparison: most of its magnets, ordered alloys and semimetals, every crystal of over 24 atoms, and those with Pr, Nd or a noble gas. Eleven electron barriers with those metals, seven of them Cr's, were then 0.77 eV off, or 0.43 without Cr on BN, which was 2.2 eV too low. Three more were stopped unfinished.", "properties": {"electron barrier": {"bar": "missed, with an error in a change of substrate of 0.63 eV, against a bar of 0.40 and 1.31 for predicting no change", "least_change_taken_as_resolved": "0.65 eV"}, "hole barrier": {"bar": "missed, with an error in a change of substrate of 0.80 eV, against a bar of 0.40 and 1.71 for predicting no change", "least_change_taken_as_resolved": "0.8 eV"}}, "failed": {"a barrier's change between two metals on one substrate": "an error of 0.44 eV, against a bar of 0.40 and 0.38 for predicting no change", "work of separation": "an error in a change of 1.04 J/m², against a bar of 0.45 and 0.54 for predicting no change"}}, "known_limit": "Against measurements of liquid metals on crystals with a gap, this method's works of separation did worse than predicting no change. They are those of ideal, clean faces, and can be many times the measured ones, above all on diamond, SiC and nitrides.", "warnings": ["Nothing tests how far the two crystals would react in time, or whether this interface could be grown. Other faces, endings or oxygen contents can give very different values."], "caution": "Some of these results are doubtful; see the notes after them.", "substrate": {"formula": "WSe2", "space_group": "P6_3/mmc", "lattice_lengths_A": [3.299, 3.299, 13.083], "face": "(0001)", "cells_in_the_ending": 1, "outer_planes_before_relaxing": "Se, W at 1.7 Å", "on_the_relaxed_bare_face": "each element's outermost atom lies at a depth of 0.0 Å for Se and 1.7 Å for W", "hse06_gap_eV": 1.42, "r2scan_rvv10_gap_without_spin_orbit_coupling_eV": 1.12, "spin_orbit_coupling_included": true, "bare_ionisation_energy_eV": 5.12, "bare_electron_affinity_eV": 3.7}, "film": {"formula": "TaB2", "space_group": "P6/mmm", "lattice_lengths_A": [3.082, 3.082, 3.31], "face": "(10-11)", "cells_in_the_ending": 1, "outer_planes_before_relaxing": "B, Ta at 0.3 Å, B at 0.7 Å, B at 2.1 Å", "on_the_relaxed_bare_face": "each element's outermost atom lies at a depth of 0.0 Å for B and 0.4 Å for Ta", "note": "The lattice lengths are the unstrained crystal's, and the bare levels the strained film's.", "bare_work_function_eV": 4.5}, "fit": "5 cells of TaB₂(10-11) on 7 of WSe₂(0001), with [1-543] along [5-4-10], in 66.0 Å² and 174 atoms; the film is strained by +2.6% and −1.9% in the plane and +0.3% along its normal", "values": {"electron_barrier_eV": 0.46, "hole_barrier_eV": 0.95, "work_of_separation_J_per_m2": 0.61, "shortest_distance_across_A": 2.87, "interface_dipole_eV": 0.33}, "standard_errors": {}, "definitions": {"electron_barrier_eV": "The substrate's conduction edge less the Fermi level.", "hole_barrier_eV": "The Fermi level less the substrate's valence edge.", "work_of_separation_J_per_m2": "The energy to part the interface into two relaxed slabs, with the film still strained.", "shortest_distance_across_A": "The shortest distance between an atom of the substrate and one of the film.", "interface_dipole_eV": "How far joining raises the film's levels against the substrate's, from where a common vacuum level puts them."}, "search": ["the learned potential PET-MAD, with D3's dispersion, relaxed 32 placings, and has a work of separation of 0.86 J/m² for this one", "WSe₂ ends, before relaxing and in one cell of its face, in Se, W at 1.7 Å", "TaB₂ ends, before relaxing and in one cell of its face, in B, Ta at 0.3 Å, B at 0.7 Å, B at 2.1 Å"], "other_endings": [], "bonding": "shortest distance across 2.87 Å (B–Se, the film's atom first); contacts within 1.17 times their covalent radii and 0.7 Å of both atoms' shortest: Ta–Se 7.6 per nm² at 2.95–3.35 Å", "structure": {"cell_A": [[-1.65, 8.572, 0.0], [-6.599, -5.715, 0.0], [0.0, 0.0, 50.4]], "symbols": "Se W Se Se W Se Se W Se Se W Se Se W Se Se W Se Se W Se Se W Se Se W Se Se W Se Se W Se Se W Se Se W Se Se W Se Se W Se Se W Se Se W Se Se W Se Se W Se Se W Se Se W Se Se W Se Se W Se Se W Se Se W Se Se W Se Se W Se Se W Se B Ta B B Ta B B Ta B B Ta B B Ta B B Ta B B Ta B B Ta B B Ta B B Ta B B Ta B B Ta B B Ta B B Ta B B Ta B B Ta B B Ta B B Ta B B Ta B B Ta B B Ta B B Ta B B Ta B B Ta B B Ta B B Ta B B Ta B B Ta B B Ta B B Ta B", "substrate_atoms": 84, "positions_from_the_learned_potential_A": [[-3.29, -1.91, 6.9], [-4.95, -0.96, 8.57], [-3.3, -1.91, 10.23], [-4.95, -0.95, 13.54], [-3.3, -1.9, 15.21], [-4.95, -0.95, 16.87], [-3.3, -1.9, 20.08], [-4.95, -0.95, 21.75], [-3.3, -1.9, 23.42], [-6.57, -0.02, 26.59], [-4.9, -0.97, 28.24], [-6.51, 0.02, 29.9], [-4.94, 0.95, 6.9], [-6.59, 1.9, 8.57], [-4.95, 0.95, 10.23], [-6.6, 1.9, 13.54], [-4.95, 0.95, 15.21], [-6.6, 1.9, 16.87], [-4.95, 0.95, 20.08], [-6.6, 1.9, 21.75], [-4.95, 0.95, 23.42], [-8.22, 2.84, 26.61], [-6.55, 1.9, 28.24], [-8.16, 2.87, 29.95], [-1.64, 0.95, 6.9], [-3.3, 1.9, 8.57], [-1.65, 0.95, 10.23], [-3.3, 1.9, 13.54], [-1.65, 0.95, 15.21], [-3.3, 1.9, 16.87], [-1.65, 0.95, 20.08], [-3.3, 1.9, 21.75], [-1.65, 0.95, 23.42], [-4.88, 2.83, 26.58], [-3.24, 1.88, 28.28], [-4.9, 2.84, 29.87], [-3.29, 3.8, 6.9], [-4.95, 4.76, 8.57], [-3.3, 3.8, 10.23], [-4.95, 4.76, 13.54], [-3.3, 3.81, 15.21], [-4.95, 4.76, 16.87], [-3.3, 3.81, 20.08], [-4.95, 4.76, 21.75], [-3.3, 3.81, 23.42], [-4.9, -2.88, 26.58], [-4.9, 4.74, 28.25], [-4.89, -2.86, 29.86], [-6.59, 3.8, 6.9], [-6.59, -3.82, 8.57], [-6.59, 3.8, 10.23], [-6.6, -3.81, 13.54], [-6.6, 3.81, 15.21], [-6.6, -3.81, 16.87], [-6.6, 3.81, 20.08], [-6.6, -3.81, 21.75], [-6.6, 3.81, 23.42], [-1.6, 2.85, 26.62], [-6.55, -3.81, 28.27], [-1.59, 2.83, 29.98], [-6.59, -1.91, 6.9], [-1.65, 4.76, 8.57], [-6.59, -1.91, 10.23], [-1.65, 4.76, 13.54], [-6.6, -1.9, 15.21], [-1.65, 4.76, 16.87], [-6.6, -1.9, 20.08], [-1.65, 4.76, 21.75], [-6.6, -1.9, 23.42], [-3.23, 5.7, 26.63], [-1.59, 4.75, 28.31], [-3.28, 5.65, 29.98], [-1.64, 6.66, 6.9], [-1.65, -0.96, 8.57], [-1.65, 6.66, 10.23], [-1.65, -0.95, 13.54], [-1.65, 6.67, 15.21], [-1.65, -0.95, 16.87], [-1.65, 6.67, 20.08], [-1.65, -0.95, 21.75], [-1.65, 6.67, 23.42], [-3.22, -0.02, 26.61], [-1.59, -0.98, 28.32], [-3.27, -0.05, 29.92], [-6.76, -1.77, 43.5], [-0.53, 1.62, 43.09], [-5.27, -2.48, 43.12], [-4.42, -1.74, 41.46], [-6.81, -1.82, 41.1], [-4.96, -0.21, 40.77], [-6.39, -3.45, 39.39], [-4.52, -1.83, 39.04], [-6.95, -1.94, 38.69], [-6.09, -1.19, 37.3], [-6.54, -3.58, 36.95], [-4.67, -1.96, 36.62], [-1.49, 2.79, 35.2], [-6.22, -1.31, 34.91], [-6.65, -3.67, 34.52], [-5.77, -2.93, 32.98], [-1.61, 2.7, 32.82], [-6.27, -1.37, 32.55], [-4.78, -4.05, 43.5], [-6.8, 2.19, 43.09], [-4.94, 3.81, 43.12], [-4.09, 4.54, 41.46], [-4.84, -4.1, 41.1], [-2.98, -2.49, 40.77], [-6.06, 2.84, 39.39], [-4.19, 4.46, 39.04], [-4.97, -4.22, 38.69], [-4.11, -3.47, 37.3], [-6.21, 2.71, 36.95], [-4.34, 4.32, 36.61], [-6.11, -5.2, 35.21], [-4.23, -3.58, 34.9], [-6.32, 2.62, 34.52], [-5.46, 3.37, 32.98], [-6.23, -5.32, 32.84], [-4.3, -3.65, 32.53], [-4.45, 2.23, 43.5], [-4.82, -0.09, 43.09], [-2.96, 1.52, 43.12], [-2.11, 2.26, 41.46], [-4.51, 2.18, 41.1], [-2.65, 3.79, 40.77], [-4.08, 0.55, 39.39], [-2.21, 2.17, 39.04], [-4.64, 2.06, 38.69], [-3.78, 2.81, 37.3], [-4.23, 0.42, 36.96], [-2.36, 2.04, 36.61], [-5.78, 1.09, 35.22], [-3.91, 2.7, 34.89], [-4.33, 0.34, 34.54], [-3.48, 1.09, 32.98], [-5.9, 0.97, 32.9], [-3.99, 2.64, 32.52], [-2.14, 6.23, 43.5], [-2.51, 3.91, 43.09], [-7.25, -0.19, 43.12], [-6.4, 0.54, 41.46], [-2.2, 6.18, 41.1], [-6.94, 2.08, 40.77], [-1.77, 4.55, 39.39], [-6.5, 0.45, 39.04], [-2.33, 6.06, 38.69], [-1.47, 6.81, 37.3], [-1.92, 4.42, 36.95], [-6.65, 0.33, 36.61], [-3.47, 5.08, 35.21], [-1.6, 6.7, 34.9], [-2.03, 4.32, 34.52], [-1.15, 5.08, 32.98], [-3.57, 5.01, 32.85], [-1.66, 6.64, 32.56], [-2.47, -0.05, 43.5], [-2.84, -2.38, 43.09], [-0.98, -0.76, 43.12], [-0.13, -0.03, 41.46], [-2.53, -0.1, 41.1], [-0.67, 1.51, 40.77], [-2.1, -1.73, 39.39], [-0.23, -0.12, 39.04], [-2.66, -0.22, 38.69], [-1.8, 0.53, 37.3], [-2.25, -1.87, 36.95], [-0.38, -0.24, 36.61], [-3.8, -1.2, 35.22], [-1.93, 0.42, 34.89], [-2.36, -1.96, 34.54], [-1.49, -1.2, 32.98], [-3.9, -1.29, 32.91], [-2.01, 0.36, 32.54]], "relaxed_positions_A": [[-3.29, -1.91, 6.9], [-4.95, -0.96, 8.57], [-3.3, -1.91, 10.23], [-4.95, -0.95, 13.54], [-3.3, -1.9, 15.21], [-4.95, -0.95, 16.87], [-3.3, -1.9, 20.08], [-4.95, -0.95, 21.75], [-3.3, -1.9, 23.42], [-6.6, -0.01, 26.6], [-4.94, -0.95, 28.24], [-6.54, 0.04, 29.93], [-4.94, 0.95, 6.9], [-6.59, 1.9, 8.57], [-4.95, 0.95, 10.23], [-6.6, 1.9, 13.54], [-4.95, 0.95, 15.21], [-6.6, 1.9, 16.87], [-4.95, 0.95, 20.08], [-6.6, 1.9, 21.75], [-4.95, 0.95, 23.42], [-8.26, 2.85, 26.62], [-6.58, 1.91, 28.24], [-8.18, 2.88, 29.97], [-1.64, 0.95, 6.9], [-3.3, 1.9, 8.57], [-1.65, 0.95, 10.23], [-3.3, 1.9, 13.54], [-1.65, 0.95, 15.21], [-3.3, 1.9, 16.87], [-1.65, 0.95, 20.08], [-3.3, 1.9, 21.75], [-1.65, 0.95, 23.42], [-4.91, 2.84, 26.59], [-3.28, 1.89, 28.29], [-4.95, 2.85, 29.9], [-3.29, 3.8, 6.9], [-4.95, 4.76, 8.57], [-3.3, 3.8, 10.23], [-4.95, 4.76, 13.54], [-3.3, 3.81, 15.21], [-4.95, 4.76, 16.87], [-3.3, 3.81, 20.08], [-4.95, 4.76, 21.75], [-3.3, 3.81, 23.42], [-4.94, -2.87, 26.58], [-4.94, 4.76, 28.25], [-4.93, -2.84, 29.9], [-6.59, 3.8, 6.9], [-6.59, -3.82, 8.57], [-6.59, 3.8, 10.23], [-6.6, -3.81, 13.54], [-6.6, 3.81, 15.21], [-6.6, -3.81, 16.87], [-6.6, 3.81, 20.08], [-6.6, -3.81, 21.75], [-6.6, 3.81, 23.42], [-1.64, 2.86, 26.64], [-6.58, -3.81, 28.27], [-1.62, 2.83, 29.98], [-6.59, -1.91, 6.9], [-1.65, 4.76, 8.57], [-6.59, -1.91, 10.23], [-1.65, 4.76, 13.54], [-6.6, -1.9, 15.21], [-1.65, 4.76, 16.87], [-6.6, -1.9, 20.08], [-1.65, 4.76, 21.75], [-6.6, -1.9, 23.42], [-3.26, 5.71, 26.64], [-1.62, 4.75, 28.32], [-3.31, 5.65, 29.98], [-1.64, 6.66, 6.9], [-1.65, -0.96, 8.57], [-1.65, 6.66, 10.23], [-1.65, -0.95, 13.54], [-1.65, 6.67, 15.21], [-1.65, -0.95, 16.87], [-1.65, 6.67, 20.08], [-1.65, -0.95, 21.75], [-1.65, 6.67, 23.42], [-3.25, -0.02, 26.62], [-1.62, -0.97, 28.33], [-3.32, -0.04, 29.95], [-6.75, -1.78, 43.58], [-0.53, 1.61, 43.17], [-5.26, -2.49, 43.2], [-4.41, -1.76, 41.54], [-6.81, -1.83, 41.18], [-4.95, -0.22, 40.85], [-6.38, -3.46, 39.47], [-4.51, -1.85, 39.12], [-6.95, -1.95, 38.77], [-6.08, -1.2, 37.38], [-6.54, -3.61, 37.04], [-4.66, -1.98, 36.69], [-1.46, 2.79, 35.29], [-6.2, -1.31, 34.98], [-6.62, -3.68, 34.59], [-5.78, -2.94, 33.03], [-1.6, 2.69, 32.92], [-6.27, -1.39, 32.62], [-4.77, -4.07, 43.58], [-6.8, 2.18, 43.17], [-4.93, 3.79, 43.2], [-4.08, 4.53, 41.54], [-4.83, -4.12, 41.18], [-2.97, -2.51, 40.85], [-6.05, 2.82, 39.47], [-4.18, 4.44, 39.12], [-4.97, -4.24, 38.77], [-4.1, -3.49, 37.38], [-6.2, 2.68, 37.05], [-4.33, 4.31, 36.69], [-6.08, -5.21, 35.29], [-4.22, -3.59, 34.98], [-6.29, 2.61, 34.6], [-5.45, 3.35, 33.03], [-6.22, -5.33, 32.93], [-4.3, -3.67, 32.6], [-4.44, 2.22, 43.58], [-4.82, -0.11, 43.17], [-2.95, 1.51, 43.2], [-2.1, 2.24, 41.54], [-4.5, 2.17, 41.18], [-2.64, 3.78, 40.85], [-4.07, 0.54, 39.47], [-2.2, 2.15, 39.12], [-4.64, 2.05, 38.77], [-3.77, 2.8, 37.38], [-4.22, 0.4, 37.05], [-2.35, 2.03, 36.69], [-5.75, 1.08, 35.3], [-3.88, 2.7, 34.98], [-4.31, 0.33, 34.62], [-3.47, 1.07, 33.02], [-5.89, 0.95, 32.97], [-3.98, 2.62, 32.6], [-2.13, 6.22, 43.58], [-2.51, 3.89, 43.17], [-7.24, -0.21, 43.2], [-6.39, 0.53, 41.54], [-2.19, 6.17, 41.18], [-6.93, 2.06, 40.85], [-1.76, 4.54, 39.47], [-6.49, 0.44, 39.12], [-2.33, 6.05, 38.77], [-1.46, 6.8, 37.38], [-1.92, 4.39, 37.04], [-6.64, 0.31, 36.69], [-3.44, 5.08, 35.29], [-1.58, 6.7, 34.99], [-2.01, 4.32, 34.6], [-1.16, 5.06, 33.01], [-3.58, 4.99, 32.94], [-1.66, 6.62, 32.63], [-2.46, -0.07, 43.58], [-2.84, -2.39, 43.17], [-0.97, -0.78, 43.2], [-0.12, -0.04, 41.54], [-2.52, -0.12, 41.18], [-0.66, 1.49, 40.85], [-2.09, -1.75, 39.47], [-0.22, -0.13, 39.12], [-2.66, -0.24, 38.77], [-1.79, 0.51, 37.38], [-2.24, -1.89, 37.04], [-0.37, -0.26, 36.69], [-3.77, -1.2, 35.3], [-1.9, 0.42, 34.99], [-2.33, -1.96, 34.61], [-1.49, -1.22, 33.0], [-3.9, -1.3, 32.99], [-2.0, 0.34, 32.62]], "largest_force_eV_per_A": 0.022}, "notes_on_the_results": {"warnings": ["The joined cell has rearranged, moving an atom of Se in WSe₂ by 1.9 Å, and another search could end elsewhere.", "Alone, the slab of WSe₂ has rearranged, moving an atom of W by 1.9 Å, much as in the joined cell. Its bare levels are that slab's, and the work is measured against it."]}, "run_times": ["structure search with the learned potential PET-MAD and D3 (174 atoms): 184 s on 16 vCPUs (AMD EPYC).", "r²SCAN+rVV10 potentials and edges of a bulk crystal in our DFT code (6 atoms): 6 s on 16 vCPUs (AMD EPYC).", "HSE06 band edges of a bulk crystal in our DFT code (6 atoms): 15 s on 16 vCPUs (AMD EPYC).", "r²SCAN+rVV10 relaxation of a slab in our DFT code, 3 runs (84 to 174 atoms): 85 to 286 s each on 16 vCPUs (AMD EPYC, Intel Xeon).", "r²SCAN+rVV10 single point of a slab in our DFT code, 3 runs (84 to 174 atoms): 48 to 533 s each on 16 vCPUs (AMD EPYC, Intel Xeon)."]}